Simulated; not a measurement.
{"formula": "Sc5GaSb2", "space_group": "I4/mcm", "property": "Bader charges", "method": {"name": "r²SCAN, with Bader's analysis of the density", "program": "our DFT code", "known_error": "In our tests on over 100 crystals, our DFT code's and VASP's mean charges of an element differed by 0.01 e in the median, and by about 0.3 e at most, in perchlorates, where our DFT code's match a calculation with all the electrons."}, "notes": ["Sites are numbered by element in the order of the structure's list, and are given only where an element's atoms differ by 0.05 e or more.", "A Bader charge is not an oxidation state: in a salt it's usually smaller, and in an alloy it also counts how the atoms share the space.", "Our own script averages the atoms' charges, and gives any maximum of the density on a bond between two like atoms of a non-metal or metalloid to those atoms.", "Electrons between the atoms, as in an electride, count as an atom's unless the density has a maximum there.", "The values leave out spin–orbit coupling.", "The remaining notes are on the crystal's structure and ground state.", "r²SCAN can give a metal moments that are too large, or that the real one lacks, and can choose the wrong order."], "structure": {"cell": {"a": 11.131, "c": 5.687}, "sites": [["Sc", "4b", 0, 0.5, 0.25], ["Sc", "16k", 0.0767, 0.2118, 0], ["Ga", "4a", 0, 0, 0.25], ["Sb", "8h", 0.1615, 0.6615, 0]], "relaxed_in": "r²SCAN", "starting_structure": "a guess, made by putting other elements into another crystal's structure, and relaxing or resizing it with learned potentials"}, "values": {"mean_charges_e": {"Sc": 1.26, "Ga": -1.97, "Sb": -2.18}, "charges_of_unlike_sites_e": {"Sc1": 1.06, "Sc2": 1.32}, "mean_basin_volumes_Å3": {"Sc": 14.0, "Ga": 28.8, "Sb": 38.8}}, "ground_state": {"method": "r²SCAN", "program": "our DFT code", "energy_above_hull_meV_per_atom": 0, "magnetic_order": "ferromagnetic"}, "run_times": {"this_property": ["Our DFT code, r²SCAN single point with Bader charges (16 atoms, 320 k-points, spin-polarised): 61 s on 16 vCPUs (AMD EPYC)."]}}